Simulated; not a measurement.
{"reaction": "NbCp(CO)4 + HCl → NbCl(CO)4 + CpH", "what": "Protolysis in the gas: the Cl of HCl takes the place of Cp on Nb, and that leaves with its H.", "abbreviations": {"CpH": "cyclopentadiene, C5H6", "Cp": "cyclopentadienyl, C5H5"}, "about": "One reaction of two uncharged molecules in the gas. The first is a precursor for atomic layer or chemical vapour deposition, a fragment of one or the product of its earlier exchanges, and the other a co-reactant, etchant, by-product or radical that it may meet. Such reactions run where doses overlap, and are only analogues of those on a surface. The reaction was listed by rule, so the same pair may react faster in another way, and its molecules may never have been made. Each is taken as a monomer, though some, such as BH3 and many of Al's, dimerise. Formulas show which atoms are joined, and no multiple bonds.", "method": {"program": "PySCF 2.15.1, in Gaussian basis sets with density fitting. Elements beyond Kr have scalar-relativistic core potentials, and lighter ones no relativity.", "search": "The learned potential OrbMol-v2 searched each molecule's shapes, conformers and spins. It sought the path from random guesses with the bonds half made, and by drawing the free molecules together, and followed each saddle down on both sides. Isomers of one complex are taken to interconvert freely.", "structures": "The lowest few forms of each molecule and the lowest path's saddles were relaxed in ωB97X-D3(BJ), in def2-TZVP with def2-SVP on C and H. So were that path's intermediates, and the reactants' complex and the deepest one where the potential binds them by over 34 kJ/mol, in one whole spin. That functional also gave the harmonic vibrations (by finite differences), the dipoles, the Mayer bond orders and the Hirshfeld charges, whose free atoms are spherical, spin-restricted Hartree–Fock ones.", "energies": "Single points on those structures in def2-TZVPD, with no counterpoise correction. ωB97M-V is the main method, and each molecule has the spin that is lowest in it. Open shells are unrestricted, and so is a singlet saddle, pair's complex or molecule with a partly filled d shell, where ωB97X-D3(BJ) finds that lower. Those states were tested for stability only in that functional, from which the others start. The d⁰ molecules of Cr, Ru and Os were tested too, unless a doubt says otherwise, but are taken as open shells only where all four functionals prefer that by 8 kJ/mol or more, since exact exchange favours it. Other singlet molecules are restricted and untested. r²SCAN has no exact exchange, and usually puts barriers too low. Spin–orbit coupling is left out, but for the levels of free O, OH and halogen atoms, which are from separate first-order PBE0 runs in our DFT code.", "thermal_terms": "Ideal gases at 1 bar, of rigid rotors with unscaled harmonic vibrations, each in one conformer. The entropy of modes under about 100 cm⁻¹ is damped by Grimme's formula. All the methods share these terms.", "rates": "Transition-state theory from the free reactants over each saddle, with Eckart's tunnelling. That is in series with their meeting, as hard spheres 5 Å across, and with the products' parting, by detailed balance with such a meeting (or for a single product, with its falling apart at kT/h). They're forward rates, in the limit of high pressure, with any complex in a steady state. An error of 10 kJ/mol changes one eightfold at 300 °C. The shared entropies' error can be tenfold too, and isn't in the spread."}, "known_errors": ["Against measurements on small molecules, ωB97M-V missed three of our five marks. Its reaction enthalpies are off by 7 kJ/mol on average (8%) in 27 cases with no transition metal, which passed, and by 20 (24%) in 14 with one, which missed. Its 16 rates of abstraction are off threefold on average, which passed. Its 12 other rates are off twentyfold, and their changes between like cases by 106%, which missed. The worst are its only two of transition metals: Ti(NMe2)4 with NH3 is ten million times too slow, for no known reason, and Fe(CO)4 with H2, which changes spin, 20,000 times too fast. Its 20 activation energies are off by 7 kJ/mol (42%), which missed. In that order CCSD(T), which lacks that Ti case, is off by 6%, 16%, elevenfold, eightfold and 21%. Four more cases have no calculated rate. Nearly all the rates are of silanes and germanes, and none is of Mo, W, Ru, Rh or Ir, nor of an exchange between centres, a silylation, an addition to an oxo or a transfer of O.", "In 47 random cases with a rate, most of them small, a separate search from other random starts gave one over ten times higher in 1 (2%), by 300,000 times, and over ten times lower in 2.", "DFT refines only the potential's lowest saddle for a stage, unless that fails. "], "molecules": {"NbCp(CO)4": {"spin": "singlet", "reacting_bonds": ["Nb–C 2.38 Å, order 0.40; summed over that group's 5 donor atoms, 1.92"], "charges_e": ["Nb +0.33"], "dipole_D": 3.51, "symmetry_number": 1}, "HCl": {"spin": "singlet", "reacting_bonds": ["H–Cl 1.28 Å, order 0.99"], "dipole_D": 1.26, "symmetry_number": 1}, "NbCl(CO)4": {"spin": "singlet", "reacting_bonds": ["Nb–Cl 2.33 Å, order 0.96"], "charges_e": ["Nb +0.44"], "dipole_D": 0.73, "symmetry_number": 4}, "CpH": {"spin": "singlet", "reacting_bonds": ["H–C 1.11 Å, order 0.92"], "dipole_D": 0.49, "symmetry_number": 2}}, "reaction_enthalpy_at_298_K_kJ_mol": {"ωB97M-V": 107.6, "PW6B95-D3(BJ)": 109.9, "PBE0-D3(BJ)": 102.1, "r²SCAN-D4": 91.1, "range": "18.8 kJ/mol, 18% of their mean size", "signs": "agree"}, "of_which_zero_point_kJ_mol": 6.7, "reaction_entropy_at_298_K_J_mol_K": 28.7, "ωB97M-V_reaction_free_energy_at_1_bar_kJ_mol": {"100 °C": 96.7, "200 °C": 93.7, "300 °C": 90.8, "400 °C": 88.0}, "paths": [{"whole_spin": "singlet", "tries": 152, "path": "The lowest found. A lower one may exist.", "stages": [{"saddle_between": "the reactants' complex and the products' complex, by descents in DFT", "imaginary_mode_cm-1": "313i", "enthalpy_over_the_free_reactants_at_298_K_kJ_mol": {"ωB97M-V": 145.5, "PW6B95-D3(BJ)": 141.6, "PBE0-D3(BJ)": 136.4, "r²SCAN-D4": 128.4, "range": "17.1 kJ/mol, 12% of their mean size", "signs": "agree"}, "of_which_zero_point_kJ_mol": 2.1, "entropy_at_298_K_J_mol_K": -145.7, "parting": ["Nb–C 2.40 Å, order 0.39; summed over that group's 5 donor atoms, 1.61", "H–Cl 1.87 Å, order 0.32"], "forming": ["Nb–Cl 3.37 Å, order 0.32", "H–C 1.22 Å, order 0.63"], "charge_on_the_first_reactants_atoms_e": 0.43, "structure_Å": "Nb 0.00 0.00 0.00; C 2.20 1.14 -0.24; H 2.26 2.19 -0.53; C 2.10 0.66 1.05; H 2.09 1.25 1.96; C 2.05 -0.83 1.02; H 2.76 -1.37 1.67; C 2.06 -1.15 -0.43; H 2.06 -2.16 -0.85; C 2.18 0.03 -1.16; H 2.23 0.12 -2.25; C -0.67 -0.14 -1.94; O -1.01 -0.23 -3.03; C -1.43 -1.58 0.00; O -2.19 -2.42 -0.05; C -1.47 0.54 1.49; O -2.27 0.92 2.20; C -0.76 1.83 -0.58; O -1.14 2.86 -0.90; Cl -0.21 -1.69 2.91; H 1.08 -1.23 1.64"}], "lowest_complexes_found": [{"what": "the products' complex", "enthalpy_over_the_free_reactants_at_298_K_kJ_mol": {"ωB97M-V": 63.6, "PW6B95-D3(BJ)": 75.0, "PBE0-D3(BJ)": 80.3, "r²SCAN-D4": 84.5, "range": "20.9 kJ/mol, 28% of their mean size", "signs": "agree"}, "entropy_at_298_K_J_mol_K": -145.9, "parting": ["Nb–C 2.30 Å, order 0.59; summed over that group's 5 donor atoms, 2.50", "H–Cl 2.73 Å, order 0.00"], "forming": ["Nb–Cl 2.55 Å, order 0.95", "H–C 1.10 Å, order 0.94"], "charge_on_the_first_reactants_atoms_e": 0.32}]}], "rates": {"°C": [100, 200, 300, 400], "log10_rate_constant_cm3_per_molecule_and_s": {"ωB97M-V": [-34.4, -29.9, -27.0, -24.9], "PW6B95-D3(BJ)": [-33.8, -29.5, -26.6, -24.6], "PBE0-D3(BJ)": [-33.1, -28.9, -26.2, -24.2], "r²SCAN-D4": [-32.0, -28.0, -25.4, -23.6], "range": [2.4, 1.9, 1.6, 1.3]}, "ωB97M-V_log10_chance_per_collision": [-25.0, -20.6, -17.7, -15.6], "ωB97M-V_limited_at_300_°C_by": "a saddle", "ωB97M-V_tunnelling_factor_at_the_highest_saddle": [1.1, 1.0, 1.0, 1.0]}, "doubts": ["Some of these results are doubtful; see the notes after them."], "notes_on_the_results": {"doubts": ["DFT didn't confirm the potential's lowest saddle for a stage of the singlet path, so the one given is from its next, which was up to 39 kJ/mol higher."]}, "run_times": ["search over shapes, conformers and spins, with the learned potential OrbMol-v2, 4 runs (2 to 19 atoms): 10 to 200 s each on 4 vCPUs (AMD EPYC).", "ωB97X-D3(BJ) relaxations and vibrations, and single points in four functionals, in PySCF, 2 runs (10 to 19 atoms): 2,069 to 4,297 s each on 16 vCPUs (AMD EPYC).", "ωB97X-D3(BJ) relaxations and vibrations, and single points in four functionals, in PySCF, 2 runs (2 to 11 atoms): 8 to 154 s each on 4 vCPUs (AMD EPYC).", "search for a reaction's path, with the learned potential OrbMol-v2, 2 runs (21 atoms): 780 to 983 s each on 16 vCPUs (AMD EPYC, Intel Xeon).", "ωB97X-D3(BJ) saddle search and vibrations, and single points in four functionals, in PySCF (21 atoms): 19,166 s on 16 vCPUs (AMD EPYC).", "ωB97X-D3(BJ) relaxation of a complex, its vibrations, and single points in four functionals, in PySCF (21 atoms): 4,152 s on 16 vCPUs (Intel Xeon)."]}